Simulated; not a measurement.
{"material": "I4/mmm Bi₂O₂Se(103) on R-3 Ba₂BiSbO₆(11-20)", "family": "junctions of semiconductors and insulators", "design": {"substrate": "Ba2BiSbO6", "film": "Bi2O2Se", "fit": 1}, "method": "One abrupt interface between two stoichiometric slabs in vacuum, at 0 K, with the film strained to the substrate. Indices are on the axes of each space group's standard setting. Each crystal was relaxed beforehand in r²SCAN+rVV10 in VASP. The learned potential PET-MAD ranked its faces and endings, and with D3 chose the arrangement, and but for magnetic metals and some other magnets set the film's thinning and inner displacements and each slab's far face, which DFT holds as they are. r²SCAN+rVV10 in our DFT code (PAW, 480 eV, dipole correction) relaxed up to 6 Å on each side of the interface, and the same atoms of each slab alone, for up to three pairs of endings. The values are those of the pair with the highest work of separation less the cost of its two cuts, which is the potential's less what the bare slabs gain in DFT. Band edges are those of the unstrained bulk crystals in HSE06, plus any spin–orbit shift, lined up by the atoms' potentials in each slab's middle, and followed to the interface along any field there. The spin–orbit shifts of Ba₂BiSbO₆ and Bi₂O₂Se are HSE06's own, on that build. They're how far the whole zone's edges move, against the mean potential, when the coupling is turned on.", "check_against_measurements": {"summary": "The valence offsets were compared with published measurements on 103 pairs, whatever face was measured, and the conduction offsets on 40, many of them derived from measured gaps. They were 0.91 and 0.93 eV off (root mean square). Half of the valence offsets were within 0.38 eV, but 19 missed by over 1 eV, and the worst by 3.9 eV. Sorted afterwards, those with a face that is said to be made neutral by a partly filled plane, or with a warning of a field, did no better than predicting no change, and those with a gap of over 6 eV were about 1.2 eV off. The work and the dipole are unchecked. About a fifth of the library was added after this comparison: most of its magnets, ordered alloys and semimetals, every crystal of over 24 atoms, and those with Pr, Nd or a noble gas.", "properties": {"valence offset": {"bar": "missed, with a mean error in a change of 0.92 eV, against a bar of 0.35 and 1.76 for predicting no change", "least_change_taken_as_resolved": "0.95 eV"}, "conduction offset": {"bar": "missed, with a mean error in a change of 0.70 eV, against a bar of 0.35 and 1.42 for predicting no change", "least_change_taken_as_resolved": "0.95 eV"}}}, "known_limit": "Our DFT code often warns that a k-mesh, which is shifted off Γ, lacks the crystal's symmetry. For 107 bulk crystals with that warning, the HSE06 gaps were within 0.1 eV of VASP's. Its effect on the slabs is untested.", "warnings": ["Nothing tests how far the two crystals would react in time, or whether this interface could be grown. Other faces, endings or oxygen contents can give very different values."], "caution": "Some of these results are doubtful; see the notes after them.", "substrate": {"formula": "Ba2BiSbO6", "space_group": "R-3", "lattice_lengths_A": [6.066, 6.066, 14.669], "face": "(11-20)", "cells_in_the_ending": 1, "outer_planes_before_relaxing": "O₂, Ba₂BiSbO at 1.4 Å, O at 1.8 Å, O₃ at 2.9 Å (the cut goes through a plane of O₄, and leaves it partly filled, with O₂)", "on_the_relaxed_bare_face": "each element's outermost atom lies at a depth of 0.0 Å for O, 0.9 Å for Bi, 1.0 Å for Ba and 1.3 Å for Sb", "hse06_gap_eV": 2.59, "r2scan_rvv10_gap_without_spin_orbit_coupling_eV": 2.34, "spin_orbit_coupling_included": true, "bare_ionisation_energy_eV": 5.65, "bare_electron_affinity_eV": 3.05}, "film": {"formula": "Bi2O2Se", "space_group": "I4/mmm", "lattice_lengths_A": [3.884, 3.884, 12.224], "face": "(103)", "cells_in_the_ending": 1, "outer_planes_before_relaxing": "O, BiSe at 0.6 Å, Bi at 0.9 Å, O at 1.4 Å", "on_the_relaxed_bare_face": "each element's outermost atom lies at a depth of 0.0 Å for O, 0.5 Å for Bi and 0.8 Å for Se", "note": "The lattice lengths are the unstrained crystal's, and the bare levels the strained film's.", "hse06_gap_eV": 0.86, "r2scan_rvv10_gap_without_spin_orbit_coupling_eV": 0.85, "spin_orbit_coupling_included": true, "bare_ionisation_energy_eV": 5.41, "bare_electron_affinity_eV": 4.55}, "fit": "3 cells of Bi₂O₂Se(103) on 2 of Ba₂BiSbO₆(11-20), with [33-1] along [1-102], in 102.7 Å² and 240 atoms; the film is strained by +3.4% and +1.0% in the plane and −1.8% along its normal", "values": {"valence_offset_eV": 0.49, "conduction_offset_eV": -1.25, "work_of_separation_J_per_m2": 0.77, "shortest_distance_across_A": 2.2, "interface_dipole_eV": 0.25, "alignment": "straddling (type I), with the lower conduction edge in Bi₂O₂Se and the higher valence edge in Bi₂O₂Se"}, "standard_errors": {}, "definitions": {"valence_offset_eV": "The film's valence edge less the substrate's.", "conduction_offset_eV": "The film's conduction edge less the substrate's.", "work_of_separation_J_per_m2": "The energy to part the interface into two relaxed slabs, with the film still strained.", "shortest_distance_across_A": "The shortest distance between an atom of the substrate and one of the film.", "interface_dipole_eV": "How far joining raises the film's levels against the substrate's, from where a common vacuum level puts them."}, "search": ["the learned potential PET-MAD, with D3's dispersion, relaxed 32 placings of 2 pairs of endings, and has a work of separation of 0.78 J/m² for this one", "Ba₂BiSbO₆ ends, before relaxing and in one cell of its face, in O₂, Ba₂BiSbO at 1.4 Å, O at 1.8 Å, O₃ at 2.9 Å (the cut goes through a plane of O₄, and leaves it partly filled, with O₂)", "Bi₂O₂Se ends, before relaxing and in one cell of its face, in O, BiSe at 0.6 Å, Bi at 0.9 Å, O at 1.4 Å"], "other_endings": ["in the same DFT with Ba₂BiSbO₆ ending in O₂, Ba₂BiSbO at 1.7 Å, O at 2.1 Å (the cut goes through a plane of O₃, and leaves it partly filled, with O₂), which ranks 0.07 J/m² behind: valence offset +0.69 eV, conduction offset −1.05 eV, dipole +0.36 eV and work of separation 0.77 J/m², with a bare ionisation energy of 5.74 eV for Ba₂BiSbO₆ and Bi–O nearest across (its joined cell's furthest atom, of O, moved 1.38 Å; less sure, for a rearranged joined cell)"], "bonding": "shortest distance across 2.20 Å (Bi–O, the film's atom first); contacts within 1.17 times their covalent radii and 0.7 Å of both atoms' shortest: Bi–O 3.9 per nm² at 2.20–2.49 Å, O–Bi 1.0 per nm² at 2.28 Å, O–Ba 1.9 per nm² at 2.89–2.90 Å, Se–Ba 1.9 per nm² at 3.45–3.57 Å", "structure": {"cell_A": [[5.911, 8.542, 0.0], [-6.118, 8.542, 0.0], [0.0, 0.0, 53.76]], "symbols": "O O O Ba Ba Bi Sb O O O O O O Ba Ba Bi Sb O O O O O O Ba Ba Bi Sb O O O O O O Ba Ba Bi Sb O O O O O O Ba Ba Bi Sb O O O O O O Ba Ba Bi Sb O O O O O O Ba Ba Bi Sb O O O O O O Ba Ba Bi Sb O O O O O O Ba Ba Bi Sb O O O O O O Ba Ba Bi Sb O O O O O O Ba Ba Bi Sb O O O O O O Ba Ba Bi Sb O O O O Bi Se Bi O O Bi Se Bi O O Bi Se Bi O O Bi Se Bi O O Bi Se Bi O O Bi Se Bi O O Bi Se Bi O O Bi Se Bi O O Bi Se Bi O O Bi Se Bi O O Bi Se Bi O O Bi Se Bi O O Bi Se Bi O O Bi Se Bi O O Bi Se Bi O O Bi Se Bi O O Bi Se Bi O O Bi Se Bi O O Bi Se Bi O O Bi Se Bi O O Bi Se Bi O O Bi Se Bi O O Bi Se Bi O O Bi Se Bi O", "substrate_atoms": 120, "positions_from_the_learned_potential_A": [[0.68, 4.3, 7.14], [4.24, 8.51, 7.18], [-3.38, 10.55, 8.33], [-0.46, 10.7, 8.12], [-0.4, 6.39, 8.19], [2.51, 4.29, 8.02], [-3.22, 8.56, 8.41], [2.64, 6.57, 8.48], [-5.09, 8.59, 8.99], [-1.42, 12.67, 9.72], [-2.21, 8.62, 10.08], [1.59, 4.22, 10.0], [-0.08, 6.3, 11.0], [2.89, 6.33, 11.26], [-3.14, 10.84, 11.23], [-0.15, 8.55, 11.25], [-0.17, 12.85, 11.2], [-0.09, 10.87, 11.46], [-1.7, 13.0, 12.48], [1.65, 8.32, 12.73], [1.21, 4.49, 12.77], [4.45, 8.35, 13.01], [-3.11, 10.52, 13.98], [-0.14, 10.67, 14.26], [-0.07, 6.41, 14.26], [2.96, 4.27, 14.26], [-3.11, 8.54, 14.26], [2.91, 6.56, 14.55], [-4.66, 8.73, 15.51], [-1.41, 12.6, 15.76], [-1.85, 8.76, 15.8], [1.5, 4.08, 16.05], [-0.06, 6.25, 17.01], [2.92, 6.4, 17.3], [-3.13, 10.68, 17.3], [-0.1, 8.54, 17.3], [-0.16, 12.81, 17.3], [-0.15, 10.84, 17.58], [-1.7, 13.0, 18.55], [1.65, 8.32, 18.79], [1.21, 4.49, 18.83], [4.45, 8.35, 19.08], [-3.18, 10.47, 20.15], [-0.07, 10.48, 20.3], [-0.03, 6.51, 20.37], [-3.13, 12.84, 20.27], [-3.09, 8.49, 20.34], [2.95, 6.5, 20.53], [-4.69, 8.56, 21.62], [-1.05, 12.68, 21.45], [-1.77, 8.67, 21.79], [1.89, 4.36, 22.52], [0.01, 6.17, 23.18], [3.07, 6.53, 23.46], [-2.86, 10.74, 23.17], [-5.6, 8.53, 23.59], [0.04, 4.2, 23.12], [0.19, 10.85, 23.15], [-1.52, 12.8, 24.31], [1.75, 8.62, 24.63], [0.58, 12.84, 7.14], [-1.78, 8.51, 7.18], [2.64, 10.55, 8.33], [-0.36, 2.16, 8.12], [-0.51, 14.93, 8.19], [2.41, 12.83, 8.02], [2.79, 8.56, 8.41], [-3.37, 6.57, 8.48], [0.92, 8.59, 8.99], [-1.32, 4.13, 9.72], [3.81, 8.62, 10.08], [1.49, 12.76, 10.0], [-0.18, 14.84, 11.0], [-3.12, 6.33, 11.26], [2.87, 10.84, 11.23], [5.87, 8.55, 11.25], [-0.06, 4.3, 11.2], [0.01, 2.33, 11.46], [-1.6, 4.46, 12.48], [-4.37, 8.32, 12.73], [1.1, 13.03, 12.77], [-1.56, 8.35, 13.01], [2.9, 10.52, 13.98], [-0.04, 2.13, 14.26], [-0.17, 14.95, 14.26], [2.85, 12.81, 14.26], [2.9, 8.54, 14.26], [-3.11, 6.56, 14.55], [1.36, 8.73, 15.51], [-1.31, 4.05, 15.76], [4.16, 8.76, 15.8], [1.39, 12.62, 16.05], [-0.16, 14.79, 17.01], [-3.09, 6.4, 17.3], [2.89, 10.68, 17.3], [5.91, 8.54, 17.3], [-0.05, 4.27, 17.3], [-0.05, 2.29, 17.58], [-1.6, 4.46, 18.55], [-4.37, 8.32, 18.79], [1.1, 13.03, 18.83], [-1.56, 8.35, 19.08], [2.86, 10.48, 20.13], [-0.02, 1.93, 20.31], [-0.17, 15.04, 20.3], [-3.02, 4.28, 20.28], [2.91, 8.5, 20.38], [-3.06, 6.51, 20.55], [1.34, 8.56, 21.66], [-0.99, 4.14, 21.48], [4.2, 8.64, 21.87], [1.81, 12.82, 22.53], [-0.05, 14.82, 23.0], [-2.71, 6.29, 23.43], [3.06, 10.54, 23.34], [-0.08, 8.69, 23.61], [-0.04, 12.86, 23.08], [0.38, 2.24, 23.1], [-1.4, 4.0, 24.38], [-3.58, 8.5, 24.35], [-0.5, 4.45, 46.62], [-0.49, 2.31, 46.1], [-4.73, 8.21, 45.82], [1.81, 5.37, 45.76], [1.48, 3.12, 45.33], [-0.58, 1.9, 43.92], [5.32, 8.18, 43.57], [-0.81, 5.41, 43.29], [1.48, 2.71, 42.99], [-4.7, 9.07, 42.55], [5.3, 7.7, 41.18], [1.3, 5.46, 40.69], [-0.65, 2.72, 40.51], [-4.72, 8.59, 40.32], [1.21, 14.87, 39.84], [1.32, 4.99, 38.42], [1.33, 2.75, 37.93], [5.3, 8.55, 37.75], [-0.68, 5.88, 37.56], [-0.66, 3.61, 37.08], [1.36, 2.27, 35.66], [-4.75, 8.58, 35.17], [1.32, 5.84, 34.99], [-0.64, 3.17, 34.8], [-0.63, 0.9, 34.32], [-4.73, 8.11, 32.9], [-0.71, 5.87, 32.41], [1.35, 3.12, 32.23], [5.3, 9.0, 32.04], [-0.8, 15.28, 31.56], [-0.72, 5.46, 30.15], [-0.75, 3.26, 29.82], [-4.78, 8.94, 29.51], [-0.76, 14.73, 29.3], [1.34, 4.08, 28.87], [-0.6, 2.78, 27.6], [5.33, 9.17, 27.22], [1.15, 14.39, 26.37], [1.28, 3.67, 26.72], [-4.98, 10.02, 26.05], [1.4, 12.99, 46.62], [1.41, 10.85, 46.1], [3.29, 8.21, 45.82], [-2.2, 5.37, 45.76], [3.38, 11.66, 45.33], [1.33, 10.44, 43.92], [1.31, 8.18, 43.57], [1.09, 13.95, 43.29], [3.38, 11.25, 42.99], [3.31, 9.07, 42.55], [1.29, 7.7, 41.18], [-2.71, 5.46, 40.69], [1.25, 11.26, 40.51], [3.3, 8.59, 40.32], [3.32, 6.33, 39.84], [-2.69, 4.99, 38.42], [3.23, 11.29, 37.93], [1.29, 8.55, 37.75], [1.23, 14.42, 37.56], [1.24, 12.16, 37.08], [3.26, 10.82, 35.66], [3.27, 8.58, 35.17], [-2.69, 5.84, 34.99], [1.26, 11.71, 34.8], [1.27, 9.44, 34.32], [3.29, 8.11, 32.9], [1.19, 14.41, 32.41], [3.25, 11.67, 32.23], [1.29, 9.0, 32.04], [1.31, 6.73, 31.56], [1.13, 13.89, 30.17], [1.23, 11.72, 29.58], [3.3, 9.0, 29.48], [1.45, 6.31, 29.24], [-2.71, 4.06, 28.85], [1.19, 11.09, 27.28], [1.8, 8.97, 26.81], [3.25, 6.16, 26.83], [-2.59, 3.97, 26.61], [3.58, 9.87, 26.07], [-2.61, 12.99, 46.62], [-2.6, 10.85, 46.1], [-0.72, 8.21, 45.82], [-0.29, 13.91, 45.76], [-0.63, 11.66, 45.33], [-2.68, 10.44, 43.92], [-2.7, 8.18, 43.57], [3.2, 5.41, 43.29], [-0.63, 11.25, 42.99], [-0.69, 9.07, 42.55], [-2.72, 7.7, 41.18], [-0.81, 14.0, 40.69], [-2.76, 11.26, 40.51], [-0.71, 8.59, 40.32], [-0.69, 6.33, 39.84], [-0.78, 13.53, 38.42], [-0.78, 11.29, 37.93], [-2.72, 8.55, 37.75], [3.33, 5.88, 37.56], [-2.77, 12.16, 37.08], [-0.75, 10.82, 35.66], [-0.74, 8.58, 35.17], [-0.79, 14.38, 34.99], [-2.75, 11.71, 34.8], [-2.74, 9.44, 34.32], [-0.72, 8.11, 32.9], [3.3, 5.87, 32.41], [-0.76, 11.67, 32.23], [-2.72, 9.0, 32.04], [-2.7, 6.73, 31.56], [3.35, 5.4, 30.16], [-2.76, 11.6, 29.65], [-0.87, 8.93, 29.5], [-2.53, 6.51, 29.25], [-0.81, 12.5, 28.83], [-2.92, 11.22, 27.38], [-3.03, 8.99, 26.47], [-0.86, 6.21, 26.81], [-0.84, 12.0, 26.5], [-1.36, 9.92, 25.47]], "relaxed_positions_A": [[0.68, 4.3, 7.14], [4.24, 8.51, 7.18], [-3.38, 10.55, 8.33], [-0.46, 10.7, 8.12], [-0.4, 6.39, 8.19], [2.51, 4.29, 8.02], [-3.22, 8.56, 8.41], [2.64, 6.57, 8.48], [-5.09, 8.59, 8.99], [-1.42, 12.67, 9.72], [-2.21, 8.62, 10.08], [1.59, 4.22, 10.0], [-0.08, 6.3, 11.0], [2.89, 6.33, 11.26], [-3.14, 10.84, 11.23], [-0.15, 8.55, 11.25], [-0.17, 12.85, 11.2], [-0.09, 10.87, 11.46], [-1.7, 13.0, 12.48], [1.65, 8.32, 12.73], [1.21, 4.49, 12.77], [4.45, 8.35, 13.01], [-3.11, 10.52, 13.98], [-0.14, 10.67, 14.26], [-0.07, 6.41, 14.26], [2.96, 4.27, 14.26], [-3.11, 8.54, 14.26], [2.91, 6.56, 14.55], [-4.66, 8.73, 15.51], [-1.41, 12.6, 15.76], [-1.85, 8.76, 15.8], [1.5, 4.08, 16.05], [-0.06, 6.25, 17.01], [2.92, 6.4, 17.3], [-3.13, 10.68, 17.3], [-0.1, 8.54, 17.3], [-0.16, 12.81, 17.3], [-0.15, 10.84, 17.58], [-1.7, 13.0, 18.55], [1.65, 8.32, 18.79], [1.21, 4.49, 18.83], [4.45, 8.35, 19.08], [-3.21, 10.47, 20.14], [-0.05, 10.46, 20.34], [-0.02, 6.53, 20.43], [-3.13, 12.84, 20.26], [-3.09, 8.49, 20.34], [2.97, 6.49, 20.51], [-4.7, 8.56, 21.63], [-1.11, 12.66, 21.46], [-1.78, 8.68, 21.78], [1.84, 4.37, 22.49], [-0.03, 6.14, 23.22], [2.95, 6.58, 23.45], [-2.94, 10.75, 23.15], [-5.64, 8.53, 23.57], [-0.01, 4.19, 23.12], [0.12, 10.83, 23.19], [-1.57, 12.8, 24.31], [1.63, 8.69, 24.71], [0.58, 12.84, 7.14], [-1.78, 8.51, 7.18], [2.64, 10.55, 8.33], [-0.36, 2.16, 8.12], [-0.51, 14.93, 8.19], [2.41, 12.83, 8.02], [2.79, 8.56, 8.41], [-3.37, 6.57, 8.48], [0.92, 8.59, 8.99], [-1.32, 4.13, 9.72], [3.81, 8.62, 10.08], [1.49, 12.76, 10.0], [-0.18, 14.84, 11.0], [-3.12, 6.33, 11.26], [2.87, 10.84, 11.23], [5.87, 8.55, 11.25], [-0.06, 4.3, 11.2], [0.01, 2.33, 11.46], [-1.6, 4.46, 12.48], [-4.37, 8.32, 12.73], [1.1, 13.03, 12.77], [-1.56, 8.35, 13.01], [2.9, 10.52, 13.98], [-0.04, 2.13, 14.26], [-0.17, 14.95, 14.26], [2.85, 12.81, 14.26], [2.9, 8.54, 14.26], [-3.11, 6.56, 14.55], [1.36, 8.73, 15.51], [-1.31, 4.05, 15.76], [4.16, 8.76, 15.8], [1.39, 12.62, 16.05], [-0.16, 14.79, 17.01], [-3.09, 6.4, 17.3], [2.89, 10.68, 17.3], [5.91, 8.54, 17.3], [-0.05, 4.27, 17.3], [-0.05, 2.29, 17.58], [-1.6, 4.46, 18.55], [-4.37, 8.32, 18.79], [1.1, 13.03, 18.83], [-1.56, 8.35, 19.08], [2.9, 10.49, 20.11], [-0.02, 1.95, 20.31], [-0.16, 15.03, 20.31], [-3.01, 4.26, 20.27], [2.93, 8.49, 20.37], [-3.07, 6.51, 20.54], [1.42, 8.56, 21.64], [-1.04, 4.14, 21.49], [4.24, 8.63, 21.86], [1.75, 12.78, 22.49], [-0.08, 14.81, 22.99], [-2.77, 6.28, 23.37], [3.01, 10.51, 23.33], [-0.25, 8.77, 23.81], [-0.09, 12.86, 23.09], [0.34, 2.24, 23.09], [-1.46, 3.97, 24.37], [-3.62, 8.47, 24.33], [-0.47, 4.41, 46.65], [-0.45, 2.27, 46.14], [-4.69, 8.18, 45.86], [1.85, 5.34, 45.8], [1.52, 3.08, 45.37], [-0.54, 1.87, 43.96], [5.36, 8.14, 43.61], [-0.77, 5.38, 43.33], [1.52, 2.68, 43.02], [-4.67, 9.04, 42.59], [5.34, 7.66, 41.22], [1.34, 5.43, 40.73], [-0.61, 2.68, 40.54], [-4.68, 8.56, 40.36], [1.25, 14.83, 39.88], [1.36, 4.95, 38.46], [1.37, 2.72, 37.97], [5.33, 8.51, 37.78], [-0.64, 5.85, 37.6], [-0.62, 3.58, 37.12], [1.39, 2.24, 35.7], [-4.72, 8.55, 35.21], [1.36, 5.8, 35.03], [-0.61, 3.13, 34.84], [-0.59, 0.87, 34.36], [-4.69, 8.07, 32.94], [-0.67, 5.84, 32.45], [1.39, 3.09, 32.27], [5.34, 8.96, 32.08], [-0.76, 15.24, 31.6], [-0.67, 5.44, 30.18], [-0.76, 3.24, 29.83], [-4.73, 8.91, 29.53], [-0.75, 14.72, 29.36], [1.36, 4.06, 28.89], [-0.57, 2.74, 27.61], [5.35, 9.15, 27.21], [1.17, 14.31, 26.3], [1.3, 3.67, 26.73], [-4.97, 10.01, 26.02], [1.43, 12.96, 46.65], [1.45, 10.82, 46.14], [3.33, 8.18, 45.86], [-2.16, 5.34, 45.8], [3.42, 11.63, 45.37], [1.36, 10.41, 43.96], [1.35, 8.14, 43.61], [1.13, 13.92, 43.33], [3.42, 11.22, 43.02], [3.35, 9.04, 42.59], [1.33, 7.66, 41.22], [-2.67, 5.43, 40.73], [1.29, 11.22, 40.54], [3.34, 8.56, 40.36], [3.35, 6.29, 39.88], [-2.65, 4.95, 38.46], [3.27, 11.26, 37.97], [1.32, 8.51, 37.78], [1.26, 14.39, 37.6], [1.28, 12.12, 37.12], [3.3, 10.78, 35.7], [3.3, 8.55, 35.21], [-2.65, 5.8, 35.03], [1.3, 11.68, 34.84], [1.31, 9.41, 34.36], [3.33, 8.07, 32.94], [1.23, 14.38, 32.45], [3.29, 11.63, 32.27], [1.33, 8.96, 32.08], [1.34, 6.7, 31.6], [1.16, 13.86, 30.2], [1.25, 11.73, 29.61], [3.37, 8.95, 29.51], [1.45, 6.28, 29.3], [-2.68, 4.03, 28.87], [1.22, 11.09, 27.29], [1.8, 9.02, 26.88], [3.34, 6.04, 26.84], [-2.53, 3.92, 26.62], [3.6, 9.81, 26.07], [-2.58, 12.96, 46.65], [-2.56, 10.82, 46.14], [-0.68, 8.18, 45.86], [-0.26, 13.88, 45.8], [-0.59, 11.63, 45.37], [-2.65, 10.41, 43.96], [-2.66, 8.14, 43.61], [3.24, 5.38, 43.33], [-0.59, 11.22, 43.02], [-0.66, 9.04, 42.59], [-2.68, 7.66, 41.22], [-0.77, 13.97, 40.73], [-2.72, 11.22, 40.54], [-0.67, 8.56, 40.36], [-0.66, 6.29, 39.88], [-0.75, 13.49, 38.46], [-0.74, 11.26, 37.97], [-2.68, 8.51, 37.78], [3.37, 5.85, 37.6], [-2.73, 12.12, 37.12], [-0.71, 10.78, 35.7], [-0.71, 8.55, 35.21], [-0.75, 14.34, 35.03], [-2.71, 11.68, 34.84], [-2.7, 9.41, 34.36], [-0.68, 8.07, 32.94], [3.34, 5.84, 32.45], [-0.72, 11.63, 32.27], [-2.68, 8.96, 32.08], [-2.67, 6.7, 31.6], [3.37, 5.37, 30.2], [-2.77, 11.6, 29.66], [-0.82, 8.87, 29.53], [-2.49, 6.5, 29.3], [-0.79, 12.5, 28.85], [-2.94, 11.17, 27.39], [-3.07, 8.98, 26.47], [-0.81, 6.15, 26.85], [-0.85, 12.14, 26.52], [-1.39, 9.88, 25.45]], "largest_force_eV_per_A": 0.036}, "notes_on_the_results": {"warnings": ["Ba₂BiSbO₆'s bare levels, and so the dipole, are those of its partly filled plane, and may be far from a real surface's. So may the line-up, where the crystals hardly bond.", "The comparison with measurements had no search of the whole zone, and took every spin–orbit shift from r²SCAN, so it doesn't test how the edges of Ba₂BiSbO₆ and Bi₂O₂Se are found here."]}, "run_times": ["structure search with the learned potential PET-MAD and D3 (240 atoms): 1,003 s on 16 vCPUs (AMD EPYC).", "r²SCAN+rVV10 potentials and edges of a bulk crystal in our DFT code, 2 runs (5 to 10 atoms): 5 s each on 16 vCPUs (AMD EPYC).", "HSE06 band edges of a bulk crystal in our DFT code, 2 runs (5 to 10 atoms): 6 to 11 s each on 16 vCPUs (AMD EPYC, Intel Xeon).", "r²SCAN+rVV10 relaxation of a slab in our DFT code, 5 runs (120 to 240 atoms): 102 to 1,869 s each on 16 vCPUs (AMD EPYC, Intel Xeon).", "r²SCAN+rVV10 single point of a slab in our DFT code, 5 runs (120 to 240 atoms): 51 to 326 s each on 16 vCPUs (AMD EPYC).", "HSE06 band edges of Ba₂BiSbO₆, at listed points and over the zone, in our DFT code (10 atoms): 13 s on 16 vCPUs (AMD EPYC).", "HSE06 band edges of Ba₂BiSbO₆ over the zone, without and with spin–orbit coupling, each started from r²SCAN, in our DFT code (10 atoms): 150 s on 16 vCPUs (Intel Xeon).", "HSE06 band edges of Bi₂O₂Se, at listed points and over the zone, in our DFT code (5 atoms): 14 s on 16 vCPUs (AMD EPYC).", "HSE06 band edges of Bi₂O₂Se over the zone, without and with spin–orbit coupling, each started from r²SCAN, in our DFT code (5 atoms): 34 s on 16 vCPUs (Intel Xeon)."]}